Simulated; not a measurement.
{"formula": "FrAgPaS3", "space_group": "Cmcm", "property": "magnetic ordering temperature, exchange couplings and magnons", "method": {"name": "r²SCAN linear response, with a classical Monte Carlo", "program": "The DFT code and UppASD 6.0.2", "known_error": "Our tests had too few crystals with such spins to give its error."}, "notes": ["The spins are turned slightly, with all the electrons free to relax, and the energy is mapped on E = −Σ J e·e over pairs of unit vectors, so a positive J favours parallel spins.", "The response is on a k-mesh of 40 points, with 252 empty bands and a smearing of 0.05 eV.", "The Curie–Weiss temperature is much rougher than an ordering temperature, and can have the wrong sign where couplings compete.", "With the same couplings, quantum spins S would have mean-field and Curie–Weiss temperatures (S + 1)/S times as large as these classical ones.", "The remaining notes are on the crystal's structure and ground state.", "Nearly all the compounds of Fr from which the hull is built are copies of like elements' compounds, so a missing competing phase is likelier than usual.", "Few compounds of Pa have been made, so a missing competing phase is likelier than usual.", "A partly filled 5f shell has several states in r²SCAN, and a calculation can end in one that is up to 0.1 eV per atom above the lowest, with another gap and another ranking of the magnetic orders.", "r²SCAN puts the filled 5f levels of protactinium too high and the empty ones too low, so the real gap may be much wider than r²SCAN's.", "With spin–orbit coupling a gap in r²SCAN+rVV10 is usually too narrow, so it needn't be nearer the real one than the gap without.", "r²SCAN+rVV10 can choose the wrong magnetic order, or give one to a crystal that really has none."], "caution": "Some of these results are doubtful; see the notes after them.", "structure": {"cell": {"a": 4.162, "b": 15.401, "c": 10.63}, "sites": [["Fr", "4c", 0, 0.2589, 0.25], ["Ag", "4c", 0, 0.5443, 0.25], ["Pa", "4a", 0, 0, 0], ["S", "4c", 0, 0.9469, 0.25], ["S", "8f", 0, 0.3842, 0.5393]], "relaxed_in": "r²SCAN+rVV10", "starting_structure": "a guess, made by putting other elements into another crystal's structure, with its cell estimated from like compounds, by learned potentials and a fit to DFT's volumes"}, "values": {"neel_temperature_K": null}, "ground_state": {"method": "r²SCAN+rVV10", "program": "dft", "energy_above_hull_meV_per_atom": 48, "magnetic_order": "antiferromagnetic"}, "notes_on_the_results": {"notes": ["Because of the f moments of Pa, none of the figures below is given as a value.", "In this calculation it is an insulator. Its spins are Pa 1.01 μB, with what they induce around them. Spin–orbit coupling is left out, and the functional describes the f moments of Pa badly, so what follows may be far from the truth.", "The chief couplings in meV, each with the first atom's number of such neighbours and how their spins lie: Pa–Pa −0.37 (2 at 4.16 Å, opposed), −0.52 (2 at 5.31 Å, opposed), +0.15 (4 at 6.75 Å, parallel), −0.08 (2 at 8.32 Å, parallel).", "All of one atom's couplings add up to: Pa +2.23 meV. In such a sum each counts as positive where it favours this order. The model fades them out between 7 and 14 Å, and each sum is of the faded ones, though the chief couplings are given whole. In the model, parallel spins lie 1.8 meV per spin above this order, with the structure held.", "In the model this order is stable against every small turn, so no spiral, canting or other order lies lower.", "In a classical Monte Carlo (UppASD) it orders at 3.3 K, against 8.6 K in mean field. In one direction its order has next to no stiffness, since its layers or chains are hardly coupled or since couplings cancel, and a lone layer or chain of such spins never quite orders. So the Monte Carlo's figure is only an estimate: the temperature at which the order spreads across the finite sample that was simulated, or across one of its layers. Whether and where the real crystal orders would depend on its anisotropy and on quantum fluctuations, which are left out. The Curie–Weiss temperature is −5.2 K for these classical spins.", "Magnons, by UppASD's linear spin-wave theory without anisotropy: their band is 5.9 meV wide, and long waves travel at 2.7 km/s in the fastest direction. The long waves' speed in the slowest direction couldn't be settled.", "In our tests this response put near neighbours' couplings up to about 4 meV too far in favour of the order that it started from. With couplings as weak as these, that can decide whether the order is stable, and raise its temperature and its magnons' energies and speeds.", "The remaining notes are on the crystal's structure and ground state.", "The ground state's moments on protactinium are the spins alone, without the orbital moments that spin–orbit coupling brings. The real moments on protactinium, and their order, may be quite different, or they may vanish.", "The ground state's band edges weren't searched for again with spin–orbit coupling, so its gap with that may be too wide."]}, "run_times": {"this_property": ["r²SCAN single point (24 atoms, 24 k-points, spin-polarised, light settings): 46 s on 16 vCPUs (Intel Xeon).", "r²SCAN single point with exchange couplings (24 atoms, 40 k-points, spin-polarised): 13 min on 32 vCPUs (Intel Xeon).", "UppASD, classical Heisenberg Monte Carlo temperature scan with the model's ground state and spin waves (4 spins and 148 couplings per cell, supercells of some thousands of spins): 18 s on 16 vCPUs (Intel Xeon).", "Together these used 7.0 vCPU-hours."]}}